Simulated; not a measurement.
{"property": "how strain changes a point defect's energies", "host": "α-Al2O3", "formula": "Al2O3", "defect": "Hg on a site of Al", "symbol": "Hg_Al", "method": "Plane-wave PAW DFT, in a supercell of 190 sites with one k-point away from Γ, Gaussian smearing of 0.01 eV and no symmetry, at 0 K and without vibrations, dispersion or spin–orbit coupling. Each charge starts from its own lowest site, structure and spin, which a search of many sites, rebonded shapes and random moves had found in r²SCAN and HSE06, without strain. HSE06 relaxed the atoms to 0.005 eV/Å without strain, and to 0.01 at each strain of the series. DD-r²SCAN and r²SCAN each moved the atoms again, without strain. Each method has its own lattice and elastic constants, and its cutoff's middle is 510 eV in HSE06, 570 eV in DD-r²SCAN and 570 eV in r²SCAN. DD-r²SCAN is a dielectric-dependent global hybrid on r²SCAN, whose 32.2% of exact exchange is the inverse of r²SCAN's optical permittivity. G₀W₀ gives only the slope of the host's gap, on r²SCAN's orbitals and lattice and among 4×4×4 k-points. Each relaxed cell was searched for lower electronic states, with an open shell's net spin held. A strained one starts from the unstrained structure and magnetic order, so another form may come lower under strain. Dipoles come from the stress less the perfect supercell's, averaged over the defect's own symmetry. Charged formation energies have Kumagai and Oba's correction, with r²SCAN's static permittivity and its slope in the strain. Their dipoles take the band edge's own slope, in place of the program's estimated offset.", "known_error": "Against measurements, and as a share of their mean size, HSE06 missed the volumes of 12 dopants in Si, Ge, GaAs and diamond by 20% on average, the pressure shifts of 16 levels in Si, Ge, GaAs and InP by 19%, and the traceless dipoles of 6 defects in Si and diamond by 26%, with every clear sign right. Most of those levels' shifts are largely the band's own. No other host was checked, and so no oxide or nitride.", "definitions": "Strain and stress are positive in tension. The conventional cell's a lies along x and its b in the plane of x and y, and tensors are listed as xx, yy, zz, yz, xz and xy. The elastic dipole is minus the formation energy's slope in the strain, with the atoms' chemical potentials fixed. The relaxation volume is that energy's slope in the pressure, where 1 Å³ is 6.24 meV/GPa. It's the crystal's change of volume at a fixed number of sites. An atom's listed neighbours are only its nearest, and may leave out bonds that are over about a tenth longer. A charged defect's values depend on where its electrons go, and have the Fermi level tied to the valence band's top unless they name the conduction band. Where a strain splits either edge, dipoles and slopes take its mean, while the series takes the highest valence state and the lowest conduction one. Under biaxial strain the crystal is a film on the named plane with a free face, and under uniaxial stress a bar along the named direction with free sides, both by linear elasticity. Slopes are for the printed orientation under each equivalent plane or direction. The series takes at each sign the one that lowers the energy most, as if the defect could turn. Each charge is oriented and turned by itself, so the difference of two charges' printed slopes needn't be a level's. The values hold only for the printed form and its copies under the host's symmetry. Any form on an unlike site or along an unlike bond wasn't strained, though it can lie close in energy and have slopes of the other sign.", "notes": ["By the search it can also take the charge -3, -2 and +2, at which it wasn't strained.", "All the methods share a supercell and k-point that needn't have the host's symmetry. Where an unpaired electron has nearly equal orbitals to choose from, that can pick one or turn the dipole."], "host_crystal": {"space_group": "R-3c", "a_b_c_Å": {"HSE06": [4.753, 4.753, 12.98], "DD-r²SCAN": [4.719, 4.719, 12.89], "r²SCAN": [4.759, 4.759, 12.996]}, "volume_per_atom_Å3": {"HSE06": 8.46, "DD-r²SCAN": 8.29, "r²SCAN": 8.5}, "bulk_modulus_GPa": {"HSE06": 258, "DD-r²SCAN": 277, "r²SCAN": 255}, "elastic_constants_in_HSE06_GPa": {"C11": 500, "C12": 166, "C13": 121, "C14": 21, "C24": -21, "C33": 503, "C44": 150, "C56": 21, "C66": 167}, "band_gap_eV": {"HSE06": 8.17, "DD-r²SCAN": 10.51, "r²SCAN": 7.15}, "gap_under_pressure_meV_per_GPa": {"HSE06": 51.3, "DD-r²SCAN": 50.2, "r²SCAN": 49.6, "G₀W₀": 56.8}, "dipole_to_add_per_unit_charge_for_the_conduction_band_in_HSE06_eV": [17.6, 17.6, 5.3, 0.0, 0.0, 0.0]}, "states": [{"charge": 1, "net_spin_μB": 2, "structure_in_HSE06": {"point_group_within_0.04_Å": "3", "in_words": "One Hg has 6 O at 2.05 to 2.15 Å, and lies on a site of Al, which in the perfect crystal has 6 neighbours at a mean 1.91 Å. The largest moments, in μB, are 0.45 on Hg, 0.24 on O, 0.24 on O and 0.24 on O.", "nearest_atoms_Å": ["Hg 0.00 0.00 0.00", "O -0.84 1.68 0.82", "O -1.03 -1.57 0.82", "O 1.87 -0.11 0.82", "O 0.83 -1.30 -1.50", "O -1.54 -0.07 -1.50", "O 0.71 1.37 -1.50"]}, "Bader_charges_and_volumes_in_HSE06": "Hg +1.45 e and 12.8 Å³; the perfect host's Al +2.59 e and 3.1 Å³; the perfect host's O -1.72 e and 12.0 Å³", "elastic_dipole_eV": {"HSE06": [17.2, 17.2, 22.5, 0.0, 0.0, 0.0], "DD-r²SCAN": [17.8, 17.8, 23.0, 0.0, 0.0, 0.0], "r²SCAN": [17.9, 17.9, 22.9, 0.0, 0.0, 0.0]}, "relaxation_volume_Å3": {"HSE06": 11.8, "DD-r²SCAN": 11.4, "r²SCAN": 12.3}, "relaxation_volume_with_the_Fermi_level_at_the_conduction_band_Å3": {"HSE06": 20.1, "DD-r²SCAN": 19.4, "r²SCAN": 20.3}, "slopes_of_the_formation_energy": {"meV_per_%_of_biaxial_strain": {"(0 0 1)": {"HSE06": -235, "DD-r²SCAN": -244, "r²SCAN": -249}}, "meV_per_%_of_strain_under_uniaxial_stress": {"[1 0 0], [0 1 0], [1 1 0]": {"HSE06": -82, "DD-r²SCAN": -86, "r²SCAN": -88}}}}, {"charge": 0, "net_spin_μB": 1, "structure_in_HSE06": {"point_group_within_0.04_Å": "1", "in_words": "One Hg has 6 O at 2.04 to 2.33 Å, and lies 0.19 Å from a site of Al, which in the perfect crystal has 6 neighbours at a mean 1.91 Å. The host's other largest moves are O by 0.35 Å. The largest moments, in μB, are 0.26 on Hg, 0.17 on O, 0.17 on O and 0.16 on O.", "nearest_atoms_Å": ["Hg 0.00 0.00 0.00", "O 0.88 1.70 0.70", "O 1.08 -1.59 0.70", "O -1.98 -0.13 0.71", "O -0.80 -1.31 -1.59", "O -0.70 1.36 -1.60", "O 1.60 -0.07 -1.69"]}, "Bader_charges_and_volumes_in_HSE06": "Hg +1.31 e and 13.4 Å³", "elastic_dipole_eV": {"HSE06": [24.5, 19.8, 17.5, 0.0, -2.4, 0.7], "DD-r²SCAN": [25.8, 20.6, 18.1, 0.0, -2.7, 0.8], "r²SCAN": [24.8, 20.5, 17.5, -0.1, -2.0, 0.6]}, "relaxation_volume_Å3": {"HSE06": 12.7, "DD-r²SCAN": 12.4, "r²SCAN": 13.1}, "slopes_of_the_formation_energy": {"meV_per_%_of_biaxial_strain": {"(0 0 1)": {"HSE06": -359, "DD-r²SCAN": -377, "r²SCAN": -371}}, "meV_per_%_of_strain_under_uniaxial_stress": {"[1 0 0]": {"HSE06": -156, "DD-r²SCAN": -167, "r²SCAN": -159}, "[0 1 0]": {"HSE06": -99, "DD-r²SCAN": -103, "r²SCAN": -107}, "[1 1 0]": {"HSE06": -122, "DD-r²SCAN": -129, "r²SCAN": -127}}}}, {"charge": -1, "net_spin_μB": 0, "structure_in_HSE06": {"point_group_within_0.1_Å": "3", "in_words": "One Hg has 3 O at 2.06 Å and 3 O at 2.46 Å, and lies 0.46 Å from a site of Al, which in the perfect crystal has 6 neighbours at a mean 1.91 Å. The host's other largest moves are O by 0.37 Å, O by 0.37 Å and O by 0.37 Å.", "nearest_atoms_Å": ["Hg 0.00 0.00 0.00", "O -1.11 1.69 -0.41", "O -0.91 -1.81 -0.41", "O 2.02 0.12 -0.41", "O 0.81 1.32 1.90", "O -1.55 0.04 1.90", "O 0.74 -1.37 1.90"]}, "Bader_charges_and_volumes_in_HSE06": "Hg +1.11 e and 14.1 Å³", "elastic_dipole_eV": {"HSE06": [29.0, 29.0, 12.1, 0.0, 0.0, 0.0], "DD-r²SCAN": [30.6, 30.6, 12.6, 0.0, 0.0, 0.0], "r²SCAN": [29.1, 29.1, 11.8, 0.0, 0.0, 0.0]}, "relaxation_volume_Å3": {"HSE06": 14.3, "DD-r²SCAN": 14.0, "r²SCAN": 14.4}, "relaxation_volume_with_the_Fermi_level_at_the_conduction_band_Å3": {"HSE06": 6.1, "DD-r²SCAN": 6.0, "r²SCAN": 6.5}, "slopes_of_the_formation_energy": {"meV_per_%_of_biaxial_strain": {"(0 0 1)": {"HSE06": -521, "DD-r²SCAN": -552, "r²SCAN": -526}}, "meV_per_%_of_strain_under_uniaxial_stress": {"[1 0 0], [0 1 0], [1 1 0]": {"HSE06": -183, "DD-r²SCAN": -195, "r²SCAN": -186}}}}], "levels": [{"transition": "(+1/0)", "above_the_valence_band_eV": {"HSE06": 1.6, "DD-r²SCAN": 2.51, "r²SCAN": 1.04}, "growth_of_its_distance_from_the_valence_band_meV_per_GPa": {"HSE06": 6, "DD-r²SCAN": 6, "r²SCAN": 5}, "growth_of_its_distance_from_the_conduction_band_meV_per_GPa": {"HSE06": 46, "DD-r²SCAN": 44, "r²SCAN": 45}}, {"transition": "(0/-1)", "above_the_valence_band_eV": {"HSE06": 1.87, "DD-r²SCAN": 2.73, "r²SCAN": 1.36}, "growth_of_its_distance_from_the_valence_band_meV_per_GPa": {"HSE06": 10, "DD-r²SCAN": 10, "r²SCAN": 8}, "growth_of_its_distance_from_the_conduction_band_meV_per_GPa": {"HSE06": 42, "DD-r²SCAN": 40, "r²SCAN": 41}}], "agreement_of_the_methods": "Each of the defect's volumes and slopes has 3 methods. Of the 17 that aren't close to zero, they agree on every sign, and their range is a median 6% of the largest size. They agree on the order of the charges' volumes.", "series_in_HSE06": {"hydrostatic_pressure": {"volume_change_%": [-1.5, 0.0, 1.5], "pressure_GPa": [3.99, 0.0, -3.74], "band_gap_eV": [8.369, 8.17, 7.973], "charge_+1": {"change_in_formation_energy_meV": [290, 0, -282], "the_same_at_the_conduction_band_meV": [489, 0, -479], "mean_distance_from_Hg_to_its_6_nearest_O_Å": [2.09, 2.099, 2.108]}, "charge_0": {"change_in_formation_energy_meV": [311, 0, -303], "mean_distance_from_Hg_to_its_5_nearest_O_Å": [2.114, 2.123, 2.133]}, "charge_-1": {"change_in_formation_energy_meV": [348, 0, -340], "mean_distance_from_Hg_to_its_3_nearest_O_Å": [2.053, 2.062, 2.071]}, "(+1/0)_above_the_valence_band_eV": [1.618, 1.597, 1.575], "(0/-1)_above_the_valence_band_eV": [1.901, 1.865, 1.829]}, "biaxial_strain_on_(0 0 1)": {"strain_%": [-2.0, -1.0, 0.0, 1.0, 2.0], "stress_GPa": [-13.01, -6.29, 0.0, 5.88, 11.37], "volume_change_per_unit_strain": 1.52, "band_gap_eV": [8.594, 8.408, 8.17, 7.843, 7.519], "rise_of_the_valence_top_beyond_its_mean_slope_meV": [222, 88, 0, -2, -6], "charge_+1": {"change_in_formation_energy_meV": [697, 324, 0, -235, -470], "the_same_at_the_conduction_band_meV": [1121, 562, 0, -562, -1121], "mean_distance_from_Hg_to_its_6_nearest_O_Å": [2.078, 2.089, 2.099, 2.11, 2.121]}, "charge_0": {"change_in_formation_energy_meV": [730, 362, 0, -355, -704], "mean_distance_from_Hg_to_its_5_nearest_O_Å": [2.101, 2.112, 2.123, 2.135, 2.146]}, "charge_-1": {"change_in_formation_energy_meV": [842, 438, 0, -512, -1008], "mean_distance_from_Hg_to_its_3_nearest_O_Å": [2.041, 2.051, 2.062, 2.073, 2.085]}, "(+1/0)_above_the_valence_band_eV": [1.63, 1.635, 1.597, 1.476, 1.363], "(0/-1)_above_the_valence_band_eV": [1.978, 1.942, 1.865, 1.709, 1.561]}, "uniaxial_stress_along_[1 0 0]_unless_another_is_named": {"strain_%": [-1.0, 0.0, 1.0], "stress_GPa": [-4.3, 0.0, 4.23], "volume_change_per_unit_strain": 0.53, "band_gap_eV": [8.242, 8.17, 8.053], "rise_of_the_valence_top_beyond_its_mean_slope_meV": [40, 0, 0], "charge_+1": {"change_in_formation_energy_meV": [123, 0, -82], "the_same_at_the_conduction_band_meV": [195, 0, -199], "mean_distance_from_Hg_to_its_6_nearest_O_Å": [2.096, 2.099, 2.103]}, "charge_0": {"direction": ["[0 1 0]", null, "[1 0 0]"], "change_in_formation_energy_meV": [97, 0, -157], "mean_distance_from_Hg_to_its_5_nearest_O_Å": [2.118, 2.123, 2.126]}, "charge_-1": {"change_in_formation_energy_meV": [142, 0, -183], "mean_distance_from_Hg_to_its_3_nearest_O_Å": [2.058, 2.062, 2.066]}, "(+1/0)_above_the_valence_band_eV": [1.571, 1.597, 1.522], "(0/-1)_above_the_valence_band_eV": [1.91, 1.865, 1.84]}}, "run_times": ["HSE06 relaxation and search for lower states of the perfect supercell, in the DFT code (190 atoms): 35 s on one H200.", "HSE06 relaxation and search for lower states, in the DFT code, 3 runs (190 atoms): 26 to 61 s each on one H100.", "HSE06 relaxations and searches for lower states under strain of the perfect supercell, in the DFT code (190 atoms): 43 s on one H100.", "HSE06 relaxations and searches for lower states under strain of the perfect supercell, in the DFT code, 3 runs (190 atoms): 38 to 74 s each on one H200.", "HSE06 relaxations and searches for lower states under strain, in the DFT code, 3 runs (190 atoms): 154 to 180 s each on one H100.", "DD-r²SCAN relaxation and search for lower states of the perfect supercell, in the DFT code (190 atoms): 36 s on one H200.", "DD-r²SCAN relaxation and search for lower states, in the DFT code, 3 runs (190 atoms): 43 to 73 s each on one H100.", "r²SCAN relaxation and search for lower states of the perfect supercell, in the DFT code (190 atoms): 118 s on 8 vCPUs (AMD EPYC).", "r²SCAN relaxation and search for lower states, in the DFT code, 3 runs (190 atoms): 274 to 587 s each on 8 vCPUs (AMD EPYC, Intel Xeon)."]}